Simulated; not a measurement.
{"title": "Ordered monolayers of R–COOH (R = ethyl) on bare Ru(0001)", "method": "Plane-wave PAW DFT in VASP 6.6.1, at 0 K with no vibrations. rev-vdW-DF2 relaxed the structures, and r²SCAN+rVV10, optB88-vdW and BEEF-vdW are single points on those. The three vdW-DFs use VASP's recommended PAW datasets at 500 eV, and r²SCAN+rVV10 harder ones at 600 eV. The single points have real-space projectors, a dipole correction and on a metal a finer mesh of k-points than the relaxations. Smearing is Gaussian, of 0.15 eV on a metal and otherwise 0.03, and energies are extrapolated to none. At each density, rigid molecules with extended chains were packed from random starts, the learned potential PET-MAD-S with D3 relaxed and varied the best of those, and DFT relaxed the lowest few. The free molecule is the lowest of up to four conformers, with its chain extended.", "known_errors": "This kind of calculation missed our marks against measured monolayers, each of which was compared at its measured density, or else at the one with the lowest energy per molecule. For 33 layers the change of work function was off by 0.5 to 0.6 eV (69 to 87%, by the functional), mostly too negative, which is about as poor as guessing one value. Only 8 of those were measured from a clean face, and there rev-vdW-DF2 was off by 0.4 eV (56%). The tilts of 22 were off by 23° (109%), mostly too large. The thicknesses of 13 were off by 18%, and the densities of 18 by 19%, both mostly too small. The energies are unchecked. A second, harder search of 55 random layers found a packing over 0.1 eV lower for 3 of them, by up to 0.3 eV (16%). It moved their changes of work function, which depend strongly on the packing, by about 0.14 eV (12%) on average, and by up to 1.6 eV. Finer k-points moved 16 layers' energies by at most 0.02 eV (0.3% on average). The layer is a perfect crystal with at most three molecules in its cell, on a flat face. So small a cell can space the heads unevenly, which overstates a layer's crowding. A real layer has disordered chains, domains and pinholes, and may rebuild the face, as thiolates do on Cu, Ag and Au by binding adatoms. The search started from the stated form of the head, with acidic protons free to move, so another form may be lower. No barrier to forming the layer, or to its falling apart, was calculated. The energies leave out the entropy that a gas loses on binding, and any solvent, so they don't by themselves say which density forms. ", "face": {"name": "bare Ru(0001)", "made": "The slab was cut from the bulk crystal, with 4 atomic layers. The lowest 2 are held at the bulk's places. It keeps the lattice constants of r²SCAN+rVV10, and was relaxed again in each layer's own cell."}, "molecule": {"formula": "C₃H₆O₂", "smiles": "OC(=O)CC", "R": "ethyl"}, "equation": "R–COOH → RCOO* + ½ H₂", "notation": "* marks what is on the face, and a negative energy is downhill from the clean face and the gas. A tilt is from the face's normal, and the thickness runs from the clean face's highest atom to each molecule's highest, both other than H, and is averaged over the cell's molecules. The change of work function is that of the vacuum level over the face, against that under the slab.", "layers": [{"molecules_per_nm²": 5.29, "area_per_molecule_Å²": 18.9, "molecules_in_the_cell": 1, "k_points": "10×10", "energy_of_the_equation_per_molecule_eV": {"rev-vdW-DF2": -1.48, "r²SCAN+rVV10": -1.68, "optB88-vdW": -1.64, "BEEF-vdW": -1.07}, "energy_per_area_in_rev-vdW-DF2_eV_per_nm²": -7.8, "change_of_work_function_eV": {"rev-vdW-DF2": -1.83, "r²SCAN+rVV10": -1.82, "optB88-vdW": -1.76, "BEEF-vdW": -1.63}, "work_function_of_the_clean_slab_eV": {"rev-vdW-DF2": 5.33, "r²SCAN+rVV10": 5.16, "optB88-vdW": 5.32, "BEEF-vdW": 5.23}, "thickness_Å": 4.3, "each_molecule's_bonds_to_the_face_Å": ["O–Ru 2.10, O–Ru 2.10"], "packings_relaxed_with_the_potential": 55, "DFT's_other_packings_above_it_eV_per_molecule": [0.06, 0.07]}, {"molecules_per_nm²": 4.54, "area_per_molecule_Å²": 22.0, "molecules_in_the_cell": 2, "k_points": "5×9", "energy_of_the_equation_per_molecule_eV": {"rev-vdW-DF2": -1.55, "r²SCAN+rVV10": -1.72, "optB88-vdW": -1.68, "BEEF-vdW": -1.15}, "energy_per_area_in_rev-vdW-DF2_eV_per_nm²": -7.0, "change_of_work_function_eV": {"rev-vdW-DF2": -1.66, "r²SCAN+rVV10": -1.65, "optB88-vdW": -1.61, "BEEF-vdW": -1.47}, "work_function_of_the_clean_slab_eV": {"rev-vdW-DF2": 5.33, "r²SCAN+rVV10": 5.16, "optB88-vdW": 5.32, "BEEF-vdW": 5.23}, "thickness_Å": 4.5, "each_molecule's_bonds_to_the_face_Å": ["O–Ru 2.09, O–Ru 2.09", "O–Ru 2.10, O–Ru 2.10"], "packings_relaxed_with_the_potential": 80, "DFT's_other_packings_above_it_eV_per_molecule": [0.07, 0.09]}, {"molecules_per_nm²": 3.97, "area_per_molecule_Å²": 25.2, "molecules_in_the_cell": 1, "k_points": "8×9", "energy_of_the_equation_per_molecule_eV": {"rev-vdW-DF2": -1.44, "r²SCAN+rVV10": -1.59, "optB88-vdW": -1.58, "BEEF-vdW": -1.13}, "energy_per_area_in_rev-vdW-DF2_eV_per_nm²": -5.7, "change_of_work_function_eV": {"rev-vdW-DF2": -1.67, "r²SCAN+rVV10": -1.68, "optB88-vdW": -1.6, "BEEF-vdW": -1.47}, "work_function_of_the_clean_slab_eV": {"rev-vdW-DF2": 5.36, "r²SCAN+rVV10": 5.17, "optB88-vdW": 5.32, "BEEF-vdW": 5.23}, "thickness_Å": 4.4, "each_molecule's_bonds_to_the_face_Å": ["O–Ru 2.10, O–Ru 2.10"], "packings_relaxed_with_the_potential": 59, "DFT's_other_packings_above_it_eV_per_molecule": [0.02, 0.03]}], "between_the_densities": {"molecules_per_nm²_with_the_lowest_energy_per_molecule": {"rev-vdW-DF2": 4.54, "r²SCAN+rVV10": 4.54, "optB88-vdW": 4.54, "BEEF-vdW": 4.54}, "one_density_is_within_0.05_eV_of_the_lowest_in_every_method": true, "energy_of_each_added_molecule_eV": {"from 3.97 to 4.54 per nm²": {"rev-vdW-DF2": -2.3, "r²SCAN+rVV10": -2.6, "optB88-vdW": -2.4, "BEEF-vdW": -1.3}, "from 4.54 to 5.29 per nm²": {"rev-vdW-DF2": -1.1, "r²SCAN+rVV10": -1.5, "optB88-vdW": -1.4, "BEEF-vdW": -0.6}}, "note": "An added molecule's energy is a small difference between two layers, which magnifies their errors several times."}, "structure_of_one_layer": {"molecules_per_nm²": 4.54, "cell_Å": [[-9.44, 2.336, 0.0], [0.0, -4.671, 0.0], [0.0, 0.0, 30.0]], "atoms_Å": ["Ru -6.74 -0.78 1.00 held", "Ru -5.39 -1.56 3.13 held", "Ru -6.74 -0.78 5.27", "Ru -5.34 -1.57 7.30", "Ru -8.09 1.56 1.00 held", "Ru -6.74 0.78 3.13 held", "Ru -8.09 1.55 5.29", "Ru -6.71 0.76 7.35", "Ru -4.05 -0.78 1.00 held", "Ru -2.70 -1.56 3.13 held", "Ru -4.04 -0.79 5.26", "Ru -2.75 -1.57 7.30", "Ru -5.39 -3.11 1.00 held", "Ru -4.05 0.78 3.13 held", "Ru -5.40 -3.12 5.27", "Ru -4.04 0.77 7.31", "Ru -1.35 -0.78 1.00 held", "Ru 0.00 -1.56 3.13 held", "Ru -1.34 -0.78 5.27", "Ru -0.03 -1.54 7.36", "Ru -2.70 -3.11 1.00 held", "Ru -1.35 -3.89 3.13 held", "Ru -2.69 -3.12 5.27", "Ru -1.37 -3.91 7.36", "Ru 0.00 -3.11 1.00 held", "Ru -8.09 -1.56 3.13 held", "Ru 0.00 -3.12 5.29", "Ru -8.05 -1.55 7.35", "O -1.42 -4.14 9.44", "C -0.90 -5.15 10.02", "O -0.25 -6.08 9.43", "C -1.18 -5.30 11.50", "C -0.14 -6.10 12.26", "H -2.17 -5.80 11.56", "H -1.33 -4.29 11.92", "H -0.43 -6.22 13.31", "H -0.01 -7.09 11.80", "H 0.84 -5.60 12.23", "O -6.64 0.51 9.44", "C -7.11 -0.54 10.01", "O -7.81 -1.44 9.43", "C -6.65 -0.80 11.42", "C -5.27 -1.49 11.37", "H -7.39 -1.45 11.93", "H -6.59 0.15 11.97", "H -4.92 -1.71 12.39", "H -5.33 -2.43 10.80", "H -4.54 -0.83 10.88"]}, "run_times": ["rev-vdW-DF2 relaxation of a molecule in VASP, with the learned potential PET-MAD-S choosing the steps, 2 runs (11 atoms): 170 to 171 s each on 32 vCPUs (AMD EPYC, Intel Xeon).", "single points of a molecule in VASP, in rev-vdW-DF2, optB88-vdW, BEEF-vdW (11 atoms): 216 s on 32 vCPUs (AMD EPYC).", "single points of a molecule in VASP, in r²SCAN+rVV10 (11 atoms): 245 s on 32 vCPUs (AMD EPYC).", "rev-vdW-DF2 relaxation of a molecule in VASP, with the learned potential PET-MAD-S choosing the steps (2 atoms): 160 s on 8 vCPUs (AMD EPYC).", "single points of a molecule in VASP, in rev-vdW-DF2, optB88-vdW, BEEF-vdW (2 atoms): 206 s on 8 vCPUs (AMD EPYC).", "single points of a molecule in VASP, in r²SCAN+rVV10 (2 atoms): 183 s on 8 vCPUs (AMD EPYC).", "search over packings with the learned potential PET-MAD-S and D3, 2 runs (22 to 26 atoms): 132 to 166 s each on 16 vCPUs (AMD EPYC).", "rev-vdW-DF2 relaxation in VASP, with the learned potential PET-MAD-S choosing the steps, 18 runs (12 to 48 atoms): 495 to 2,504 s each on 16 vCPUs (AMD EPYC, Intel Xeon).", "single points in VASP, in rev-vdW-DF2, optB88-vdW, BEEF-vdW, 10 runs (12 to 48 atoms): 2,183 to 5,616 s each on 16 vCPUs (AMD EPYC, Intel Xeon).", "single points in VASP, in r²SCAN+rVV10, 6 runs (12 to 48 atoms): 1,353 to 3,529 s each on 32 vCPUs (AMD EPYC, Intel Xeon).", "single points in VASP, in rev-vdW-DF2, with spin, 3 runs (22 to 48 atoms): 572 to 1,141 s each on 16 vCPUs (AMD EPYC).", "search over packings with the learned potential PET-MAD-S and D3 (48 atoms): 312 s on 32 vCPUs (AMD EPYC)."]}